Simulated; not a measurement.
{"film": "amorphous Sn–Zn oxide (Sn:Zn = 1:2)", "defect": "an oxygen vacancy", "series": "Oxygen vacancies in amorphous Sn–Zn oxide (Sn:Zn = 1:2), from site to site", "method": "Plane-wave PAW DFT in our DFT code, at the one k-point (¼, ¼, ¼) and at the film's own fixed lattice. r²SCAN found the structures, with the middle of a smooth cutoff at 330 eV in the searches and then at 540 eV. HSE06, DD-PBE0 and HISS are single points at those structures, at 510 eV. DD-PBE0 has 1/ε∞ = 0.269 of exact exchange, by the film's calculated ε∞, and HISS is a double range-separated hybrid. An even number of electrons was relaxed without spin, and then tested for a lower magnetic state in r²SCAN, but in the hybrids only at saddles with a narrow gap. \"HSE06, relaxed\" is no single point, but has each structure converged again in HSE06. At each charge DFT relaxed starting structures about the site, and for a full shell that stayed there a learned potential proposed more. The lowest form at the site was taken, which needn't be the lowest in the cell. Where hops were searched, it then settled, step by step, into any lower minimum that it reaches with its electrons kept, either over less than 0.2 eV or, if that minimum is no hop away, by a way no higher than its lowest hop. Values are for the settled form unless they say otherwise. A vacancy lies at that O site of the perfect film which is left over when all O are matched to those by the least movement, so it can move while trapped electrons stay on some of the same metals. An ionised one often settles at another site, and its main level then includes that move. Annealing, which wasn't done, would let an ionised one find lower sites and the glass close up further about it, and so raise its levels. Where no other start held two electrons, some moved metals or an O by 1 to 3 Å to make room for them, and how fast such a form arises is unknown. A hop moves an O or H by over 1.5 Å to another site, or changes what an H is bonded to. It keeps any trapped electrons at every minimum and saddle on its way, and in r²SCAN has a barrier back of at least 0.15 eV. Its barrier is r²SCAN's highest saddle over the start, with no zero-point energy or correction for images. Where it has several, those within 0.1 eV of that one were tested too, and some lower ones, as where its prefactor is large. Its rate adds the waiting time over any of them that lengthens the wait by a quarter or more in some method. An untested one may still be the slowest. A rate is along that one way, and counts no time in any minimum but the start. A hop's end may fall further. A single hop may be undone, so these aren't the activation energies of diffusion. Climbing-image nudged elastic bands (NEBs) ran towards the likeliest neighbouring minima. A saddle was sought at each hump, and any that converged was relaxed down both sides, until saddles, or NEBs with no hump, joined the two ends, or a few rounds had run. The lowest hops found are given, with each sort of end in turn. Rates are from harmonic transition-state theory with quantum modes and no thermal expansion, times Skodje and Truhlar's tunnelling factor for a parabolic barrier. A prefactor is one saddle's rate divided by exp(−barrier/kT), so it includes the zero-point energy, which the barrier leaves out. Every method's rate has r²SCAN's prefactor, in which any other mode within 15 cm⁻¹ of zero counts as 15. The modes are the whole cell's, at the lower cutoff. Structures and charges are r²SCAN's. A metal counts as bonded to O and to H within 2.6 and 2.35 Å for Sn and 2.5 and 2.25 Å for Zn. A bond to O is broken or made if it passes that by 0.15 Å on both sides. Coordinates are in Å from the O, the vacant site, the H or the middle of two H.", "film's_making": "The film is modelled by 6 cubic and periodic cells of 154 atoms, with no surface and no hydrogen of their own. They're fully oxidised (Sn at +4, Zn at +2), so no cation dopes them, and they have no carriers. A learned potential cooled each from a melt, at 30 K/ps from 1,900 to 700 K, at no pressure. Its cations began mixed at random, and cells so small can't show whether they would separate. 1 more of this film's cells was dropped for beginning to crystallise. r²SCAN relaxed the cells to zero pressure, though a cube keeps a shear stress, mostly of 1 to 2 GPa, and aged them: it put a vacancy (neutral, and +2) or a proton at each O, or a hydride beside each metal atom, relaxed, undid that and relaxed again, and kept forms that were over 0.04 eV lower with no O–O or metal–metal bond. A wider search can still find lower ones. A sputtered or ALD film isn't made so, and its structure may differ.", "known_errors": "A random sample of defects was repeated, across some tens of amorphous oxides of In or Sn with various other cations. At the same structures, 55 r²SCAN barriers differed in VASP by 0.04 eV (root mean square; 5% of their mean). Against the RPA at the same structures, 227 barriers differed by 14% of their mean in r²SCAN, 8% in HSE06, 7% in DD-PBE0 and 18% in HISS (root mean squares). On average r²SCAN's were 7% lower, and HISS's 7% higher. The following tests are of the same methods in amorphous In–Ga–Zn oxides, and not in this film. At 34 sites r²SCAN's search was repeated with twice the effort and another seed. Of their 50 lowest barriers, 37 stayed within 0.05 eV. The rest moved by a median of 24%, and three several-fold, mostly as the defect began in another form. At the full cutoff and with opposite finite differences, 12 hops' r²SCAN prefactors moved by 0.08 of a decade (root mean square; 20%), but the harmonic approximation itself wasn't tested. Converged again in cells eight times as large, in r²SCAN at the lower cutoff, 61 barriers moved by 0.10 eV (root mean square; 12% of their mean), and most where the defect rearranges the film widely. Nine more had saddles whose filled level lay over r²SCAN's conduction edge or within 0.3 eV of it, and at least four of those ionised. Even with their electrons kept at the defect, the nine fell by 25% on average (17% in HSE06 at those structures), and two by over 75%. ", "lab_check": "Nothing that this method gives for defects in this film has been checked against measurements. Against six measured amorphous oxides with Sn or Mg, HSE06's gaps were on average 31% too narrow, and HISS's and DD-PBE0's 12 and 15% off (root mean squares). What follows is of the same method in oxides of In, Ga and Zn alone. We found no measured barrier or rate that is known to be this defect's, so these values are unchecked. Models of films' anneals and transistors' drift that were built on like calculations have missed their tests against measurements.", "cell": {"atoms": "Sn22 Zn44 O88", "side_Å": 12.36, "film's_density_g/cm³": 5.98}, "site": "cell 1, site 77 (Sn2Zn), an O that was chosen at random, apart from its cell's others", "charges": [{"charge": "+2", "start": {"vacant_O_site_in_the_perfect_film,_which_isn't_the_chosen_one": {"its_metals_(and_how_many_O_each_has)": "Zn at 1.93 Å (4 O), Sn at 2.01 Å (6 O), Zn at 2.13 Å (4 O)", "Bader_charge_e": -1.29, "electron's_potential_energy_over_the_mean_at_O_eV": 0.86}}, "search": "17 relaxations at neighbouring places, 63 NEBs and 54 saddles", "hops": [{"hop": "the vacancy moves", "saddles_on_the_way": 1, "film's_change": {"furthest_move": "O by 2.03 Å", "move_over_0.5_Å": "2 O and 2 Zn", "bonds_broken": "1 Sn–O and 5 Zn–O", "bonds_made": "1 Sn–O and 3 Zn–O"}, "saddle": {"its_unstable_mode_moves_most": "O", "moving_O's_metals": "Zn at 1.94 Å (5 O), Sn at 2.17 Å (6 O), Sn at 2.53 Å (6 O)", "atoms_within_3.5_Å_of_the_moving_O_xyz": "O 0.00 0.00 0.00; Zn -0.40 1.11 1.54; Sn -0.96 1.33 -1.41; Zn 0.95 -1.10 -2.06; Sn 0.74 -2.02 1.34; O 0.74 -2.43 -0.60; O -1.25 2.46 0.22; O 0.99 1.86 -1.83; O -0.96 -1.54 2.43; O -0.74 0.00 -2.95; Zn 1.77 2.64 -0.14; O 1.22 2.44 1.68; O -2.37 1.04 2.11; O 2.88 -0.78 -1.78", "imaginary_wavenumber_cm⁻¹": 82}, "end": {"metals_about_the_emptied_site": "SnZn3"}, "end_over_the_start_eV": {"r²SCAN": 1.38, "HSE06": 1.46, "DD-PBE0": 1.48, "HISS": 1.52, "HSE06, relaxed": 1.46}, "barrier_eV": {"r²SCAN": 1.55, "HSE06": 1.71, "DD-PBE0": 1.74, "HISS": 1.88, "HSE06, relaxed": 1.72}, "barrier's_range_across_methods": {"eV": 0.34, "percent_of_their_mean": 19}, "zero-point_change_eV": -0.04, "rates": {"100 °C": {"prefactor_THz": 4.5, "log10_of_the_rate_per_second": {"r²SCAN": -8.3, "HSE06": -10.5, "DD-PBE0": -10.9, "HISS": -12.8, "HSE06, relaxed": -10.6}, "range_in_decades": 4.5}, "250 °C": {"prefactor_THz": 3.9, "log10_of_the_rate_per_second": {"r²SCAN": -2.3, "HSE06": -3.9, "DD-PBE0": -4.2, "HISS": -5.6, "HSE06, relaxed": -4.0}, "range_in_decades": 3.2}, "400 °C": {"prefactor_THz": 3.7, "log10_of_the_rate_per_second": {"r²SCAN": 1.0, "HSE06": -0.3, "DD-PBE0": -0.5, "HISS": -1.5, "HSE06, relaxed": -0.3}, "range_in_decades": 2.5}}}, {"hop": "the vacancy moves", "saddles_on_the_way": 1, "film's_change": {"furthest_move": "O by 2.08 Å", "move_over_0.5_Å": "3 O and 4 Zn", "bonds_broken": "6 Zn–O", "bonds_made": "5 Zn–O"}, "saddle": {"its_unstable_mode_moves_most": "O", "moving_O's_metals": "Sn at 1.91 Å (5 O), Zn at 1.92 Å (5 O), Zn at 2.33 Å (5 O)", "atoms_within_3.5_Å_of_the_moving_O_xyz": "O 0.00 0.00 0.00; Sn -0.23 0.73 -1.76; Zn 0.74 0.12 1.76; Zn -2.21 0.51 0.54; Zn 2.09 -1.27 -0.89; O -1.23 0.28 2.31; O -2.16 0.98 -1.37; O 1.91 1.12 -1.66; O 2.38 -0.92 1.12; O -2.54 -1.64 0.73; O 1.30 -2.86 -0.22; O 0.11 -0.62 -3.10; Zn 2.59 1.85 0.08; O 2.08 1.82 1.93", "imaginary_wavenumber_cm⁻¹": 128}, "end": {"metals_about_the_emptied_site": "SnZn3"}, "end_over_the_start_eV": {"r²SCAN": 1.57, "HSE06": 1.65, "DD-PBE0": 1.66, "HISS": 1.74, "HSE06, relaxed": 1.64}, "barrier_eV": {"r²SCAN": 1.86, "HSE06": 1.88, "DD-PBE0": 1.88, "HISS": 1.93, "HSE06, relaxed": 1.88}, "barrier's_range_across_methods": {"eV": 0.06, "percent_of_their_mean": 3}, "zero-point_change_eV": -0.01, "rates": {"100 °C": {"prefactor_THz": 30.0, "log10_of_the_rate_per_second": {"r²SCAN": -11.7, "HSE06": -11.9, "DD-PBE0": -11.9, "HISS": -12.6, "HSE06, relaxed": -11.9}, "range_in_decades": 0.9}, "250 °C": {"prefactor_THz": 33.0, "log10_of_the_rate_per_second": {"r²SCAN": -4.4, "HSE06": -4.6, "DD-PBE0": -4.6, "HISS": -5.1, "HSE06, relaxed": -4.6}, "range_in_decades": 0.6}, "400 °C": {"prefactor_THz": 34.0, "log10_of_the_rate_per_second": {"r²SCAN": -0.4, "HSE06": -0.5, "DD-PBE0": -0.6, "HISS": -0.9, "HSE06, relaxed": -0.5}, "range_in_decades": 0.5}}}, {"hop": "the vacancy moves", "saddles_on_the_way": 4, "at_the_highest": "a rearrangement on the way", "film's_change": {"furthest_move": "O by 1.62 Å", "move_over_0.5_Å": "10 O, 8 Zn and 1 Sn", "bonds_broken": "3 Sn–O and 11 Zn–O", "bonds_made": "3 Sn–O and 9 Zn–O"}, "saddle": {"its_unstable_mode_moves_most": "O", "moving_O's_metals": "Zn at 1.95 Å (4 O), Sn at 2.15 Å (6 O), Sn at 2.58 Å (6 O)", "atoms_within_3.5_Å_of_the_moving_O_xyz": "O 0.00 0.00 0.00; Zn 1.12 -0.19 -1.58; Sn 1.01 -0.62 1.80; Sn -0.61 2.33 -0.92; O 1.64 1.26 1.72; O -0.48 1.19 -2.56; O -0.68 -0.22 2.97; O -2.05 -1.70 -1.72; Zn 0.01 2.29 2.20; O 0.42 -1.43 -2.91; O 2.95 0.20 -1.41; Zn -3.11 -1.14 -0.19; O 1.15 -2.61 1.83; Zn -1.97 -0.05 -2.79; Sn -0.31 -2.90 -1.79; O 1.31 2.98 -1.24", "imaginary_wavenumber_cm⁻¹": 132}, "end": {"metals_about_the_emptied_site": "Sn2Zn"}, "end_over_the_start_eV": {"r²SCAN": 1.64, "HSE06": 1.99, "DD-PBE0": 2.06, "HISS": 2.48, "HSE06, relaxed": 1.99}, "barrier_eV": {"r²SCAN": 1.96, "HSE06": 2.43, "DD-PBE0": 2.51, "HISS": 3.04, "HSE06, relaxed": 2.43}, "barrier's_range_across_methods": {"eV": 1.08, "percent_of_their_mean": 43}, "zero-point_change_eV": -0.21, "rates": {"100 °C": {"prefactor_THz": 1200000.0, "log10_of_the_rate_per_second": {"r²SCAN": -8.5, "HSE06": -14.7, "DD-PBE0": -15.9, "HISS": -23.0, "HSE06, relaxed": -14.8}, "range_in_decades": 14.5}, "250 °C": {"prefactor_THz": 540000.0, "log10_of_the_rate_per_second": {"r²SCAN": -1.2, "HSE06": -5.7, "DD-PBE0": -6.5, "HISS": -11.6, "HSE06, relaxed": -5.7}, "range_in_decades": 10.4}, "400 °C": {"prefactor_THz": 380000.0, "log10_of_the_rate_per_second": {"r²SCAN": 2.9, "HSE06": -0.6, "DD-PBE0": -1.2, "HISS": -5.2, "HSE06, relaxed": -0.6}, "range_in_decades": 8.0}}, "notes": ["Its prefactor is unusually large, as the modes are much softer at the saddle. The harmonic rate may be too high, or another of its saddles may limit it."]}]}, {"charge": "0", "start": {"vacant_O_site_in_the_perfect_film": {"its_metals_(and_how_many_O_each_has)": "Sn at 1.99 Å (5 O), Zn at 2.01 Å (4 O), Sn at 2.02 Å (6 O)", "Bader_charge_e": -1.3, "electron's_potential_energy_over_the_mean_at_O_eV": -0.13}, "trapped_electrons": {"of_the_highest_filled_level": "Sn with 4 O has 17% (and gains 0.74 e), Sn with 5 O has 10% (and gains 0.43 e)", "closest_of_those_metals": "Sn–Sn at 3.05 Å, against 3.74 in the perfect film"}}, "search": "11 relaxations at neighbouring places, 28 NEBs and 30 saddles", "ionising": "It can give electrons to the conduction band. In r²SCAN the lowest such way found has its top 0.86 eV over the start. That is only an upper bound, and has no rate, since the band lies well over its true edge at this k-point. That way is lower than any hop that was found at this charge, so in r²SCAN it would probably ionise first.", "hops": [{"hop": "the vacancy moves", "saddles_on_the_way": 3, "at_the_highest": "a rearrangement on the way", "film's_change": {"furthest_move": "O by 2.59 Å", "move_over_0.5_Å": "1 O, 1 Sn and 2 Zn", "bonds_broken": "4 Zn–O", "bonds_made": "1 Sn–O and 2 Zn–O"}, "saddle": {"its_unstable_mode_moves_most": "Sn", "moving_O's_metals": "Zn at 1.91 Å (4 O), Zn at 2.00 Å (4 O), Sn at 2.04 Å (4 O)", "atoms_within_3.5_Å_of_the_moving_O_xyz": "O 0.00 0.00 0.00; Zn 0.47 -1.62 0.89; Zn 1.85 0.13 -0.76; Sn -1.75 1.01 -0.26; O 2.42 -1.55 0.02; O -1.04 2.26 -1.73; O -0.25 0.56 3.00; O -0.91 -2.16 -2.19; O -2.90 0.47 1.44; O 2.05 1.10 -2.41; O -0.28 -3.34 0.56; Zn -2.56 -1.48 -1.79; Zn -1.94 -0.38 2.87"}, "end": {"trapped_electrons": {"of_the_highest_filled_level": "Sn with 4 O has 21% (and gains 0.92 e), Zn with 3 O has 12% (and gains 0.21 e)", "closest_of_those_metals": "Sn–Zn at 2.55 Å, against 2.94 in the perfect film"}, "metals_about_the_emptied_site": "SnZn2"}, "end_over_the_start_eV": {"r²SCAN": -0.05, "HSE06": -0.12, "DD-PBE0": -0.15, "HISS": -0.29, "HSE06, relaxed": -0.11}, "barrier_eV": {"r²SCAN": 1.28, "HSE06": 1.55, "DD-PBE0": 1.67, "HISS": 1.96, "HSE06, relaxed": 1.47}, "barrier's_range_across_methods": {"eV": 0.69, "percent_of_their_mean": 43}, "notes": ["At the saddle, in r²SCAN, HSE06 and HISS, the highest filled level lies over the conduction edge or within 0.3 eV of it, so in a larger cell the band may take its electrons.", "At the saddle, in HISS, two electrons are unpaired, though the structure was found without spin.", "It has no rates, as the start or the saddle has another imaginary mode, or the saddle none."]}], "notes": ["The search went on past any minimum in which its electrons stayed on the same two metals, or in the same lone pair of a Sn, Sb or Ge, and counted that as its own site."]}], "note_on_the_runs": "A run of rough relaxations has up to four, with the time of all and the steps of the longest.", "run_times": ["rough r²SCAN relaxations of a search, in our DFT code, 10 runs (153 atoms): 184 to 1,490 s each on 4 vCPUs (AMD EPYC, Intel Xeon).", "rough r²SCAN bands, with their saddles and descents, in our DFT code, 91 runs (153 atoms): 135 to 3,775 s each on 4 vCPUs (AMD EPYC, Intel Xeon).", "r²SCAN saddle search and single point, in our DFT code, 5 runs (153 atoms): 240 to 892 s each on 8 vCPUs (AMD EPYC, Intel Xeon).", "single points in HSE06, DD-PBE0, HISS, with the search for lower states, in our DFT code, 8 runs (153 atoms): 35 to 187 s each on one H100.", "HSE06 saddle search and single point, in our DFT code, 4 runs (153 atoms): 25 to 35 s each on one H100.", "r²SCAN relaxation and single point, in our DFT code, 4 runs (153 atoms): 238 to 839 s each on 8 vCPUs (AMD EPYC, Intel Xeon).", "HSE06 relaxation and single point, in our DFT code, 4 runs (153 atoms): 20 to 36 s each on one H100.", "the whole cell's rough r²SCAN force constants, by finite differences, in our DFT code, 6 runs (153 atoms): 140 to 161 s each on one H100."]}